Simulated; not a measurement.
{"material": "amorphous Si₈₈Y₁₂ oxynitride with 14% N", "family": "silicate, aluminate and oxynitride glasses", "design": {"Al": 0, "Mg": 0, "Sr": 0, "La": 0, "Y": 12, "Sc": 0, "Ta": 0, "Ti": 0, "nitrogen": 14}, "nominal_atomic_percent": {"Si": 31.28, "Y": 4.27, "O": 55.43, "N": 9.02}, "method": "One small cell of this glass, which a learned potential quenched from the melt. r²SCAN in the DFT code relaxed the atoms without spin, in a cell whose volume the potential had set, and HSE06 was run on the result. A gap lies between a cell's highest filled and lowest empty levels at Γ, so tail and defect states count. The formation energy is from the elements' crystals and O₂ and N₂ molecules, with no correction. The quench is many orders of magnitude faster than any real melt's, and the glass has no hydrogen or pores, so a deposited film may be denser or lighter. This composition may crystallise, unmix or lose nitrogen when it is really melted.", "check_against_measurements": "None of these values has been checked against measurements.", "atoms_in_the_cell": {"N": 7, "O": 44, "Si": 25, "Y": 3}, "shows_crystalline_order": false, "formation_energy_ev_per_atom": -2.691, "r2scan_gap_ev": 3.208, "hse06_gap_ev": 4.192, "relaxation": {"converged": true, "steps": 10, "energy_change_ev": -0.133, "largest_force_left_ev_per_angstrom": 0.015}, "structure_from_the_learned_potential": {"cubic_cell_side_angstrom": 10.357, "positions_angstrom": {"N": [[3.42, 5.671, 1.87], [6.069, 2.553, 4.838], [9.56, 4.306, 3.053], [10.089, 0.717, 9.662], [3.58, 3.81, 4.104], [6.292, 4.441, 6.997], [0.869, 3.581, 5.296]], "O": [[9.46, 4.66, 0.39], [1.59, 0.022, 1.226], [0.105, 1.658, 7.106], [4.257, 5.166, 8.64], [10.292, 8.422, 9.009], [1.521, 7.692, 1.369], [5.348, 3.044, 2.063], [3.483, 7.283, 10.118], [6.139, 7.97, 3.794], [9.894, 1.29, 4.545], [5.781, 7.123, 1.252], [1.663, 5.662, 3.923], [2.96, 4.958, 6.475], [4.517, 7.273, 7.104], [2.212, 1.513, 8.694], [2.024, 6.94, 7.878], [6.368, 1.115, 0.466], [9.555, 5.955, 4.786], [4.034, 6.607, 4.405], [7.866, 2.961, 1.448], [6.147, 3.649, 9.857], [7.224, 9.141, 1.658], [8.92, 9.855, 7.265], [4.721, 1.012, 3.584], [7.787, 9.607, 9.459], [2.126, 9.198, 3.592], [10.173, 7.708, 6.552], [7.466, 0.572, 3.713], [10.06, 5.853, 8.452], [4.638, 2.531, 8.223], [5.735, 10.052, 5.556], [2.986, 2.208, 6.257], [3.846, 8.954, 1.772], [8.56, 3.088, 5.936], [9.078, 9.138, 4.643], [7.991, 6.613, 2.594], [7.188, 4.897, 4.507], [9.55, 0.069, 2.204], [0.446, 3.38, 8.988], [5.421, 9.132, 10.038], [7.411, 7.895, 6.456], [4.057, 0.048, 7.548], [1.54, 5.46, 10.239], [0.124, 2.361, 1.381]], "Si": [[2.609, 3.63, 5.565], [3.409, 6.105, 7.581], [8.87, 8.602, 6.174], [9.035, 0.156, 3.762], [9.336, 9.739, 8.856], [2.457, 6.425, 0.801], [4.831, 2.739, 3.586], [3.242, 5.484, 3.476], [6.128, 0.882, 4.544], [7.038, 3.642, 5.719], [8.477, 5.489, 3.646], [4.6, 8.025, 0.619], [0.212, 4.837, 9.6], [0.339, 4.853, 4.277], [5.389, 3.972, 8.394], [2.143, 9.059, 2.004], [6.749, 9.925, 0.326], [6.388, 2.736, 0.827], [9.365, 3.542, 1.559], [10.039, 2.394, 5.731], [0.142, 0.758, 1.046], [3.492, 1.531, 7.676], [0.633, 1.826, 8.625], [6.813, 7.712, 2.37], [0.424, 7.23, 7.967]], "Y": [[5.73, 9.155, 7.622], [5.93, 6.432, 5.599], [4.143, 8.94, 4.181]]}}, "structure_relaxed_by_dft": {"cubic_cell_side_angstrom": 10.357, "positions_angstrom": {"N": [[3.398, 5.638, 1.843], [6.048, 2.532, 4.883], [9.573, 4.3, 3.055], [10.092, 0.763, 9.656], [3.58, 3.797, 4.098], [6.308, 4.437, 7.011], [0.879, 3.573, 5.297]], "O": [[9.524, 4.697, 0.416], [1.551, 10.35, 1.202], [0.141, 1.63, 7.082], [4.266, 5.177, 8.626], [10.345, 8.486, 8.989], [1.524, 7.659, 1.273], [5.403, 3.069, 2.095], [3.534, 7.281, 10.087], [6.116, 7.985, 3.808], [9.9, 1.3, 4.523], [5.78, 7.107, 1.289], [1.663, 5.663, 3.915], [2.973, 4.937, 6.474], [4.5, 7.263, 7.069], [2.205, 1.611, 8.728], [2.019, 6.948, 7.832], [6.394, 1.115, 0.499], [9.552, 5.901, 4.826], [4.053, 6.558, 4.374], [7.907, 2.965, 1.416], [6.147, 3.66, 9.876], [7.228, 9.121, 1.694], [8.877, 9.878, 7.284], [4.719, 1.015, 3.576], [7.854, 9.614, 9.536], [2.061, 9.125, 3.54], [10.166, 7.754, 6.549], [7.449, 0.583, 3.747], [10.029, 5.925, 8.464], [4.66, 2.545, 8.215], [5.672, 10.034, 5.573], [2.991, 2.196, 6.268], [3.815, 8.906, 1.775], [8.566, 3.052, 5.945], [9.065, 9.169, 4.652], [7.983, 6.6, 2.654], [7.187, 4.865, 4.52], [9.525, 0.104, 2.194], [0.373, 3.43, 8.898], [5.463, 9.124, 10.06], [7.404, 7.918, 6.457], [4.008, 0.074, 7.641], [1.605, 5.445, 10.124], [0.171, 2.376, 1.37]], "Si": [[2.622, 3.611, 5.566], [3.397, 6.091, 7.568], [8.851, 8.633, 6.179], [9.016, 0.181, 3.76], [9.354, 9.777, 8.855], [2.486, 6.39, 0.743], [4.838, 2.73, 3.6], [3.237, 5.45, 3.442], [6.084, 0.86, 4.563], [7.049, 3.62, 5.741], [8.484, 5.456, 3.675], [4.619, 8.013, 0.632], [0.213, 4.877, 9.57], [0.355, 4.843, 4.278], [5.399, 3.985, 8.404], [2.098, 9.01, 1.953], [6.786, 9.921, 0.365], [6.41, 2.745, 0.843], [9.403, 3.551, 1.551], [10.049, 2.385, 5.722], [0.142, 0.781, 1.041], [3.477, 1.577, 7.711], [0.62, 1.873, 8.612], [6.806, 7.696, 2.403], [0.424, 7.27, 7.958]], "Y": [[5.635, 9.155, 7.629], [5.956, 6.416, 5.603], [4.049, 8.842, 4.173]]}}, "run_times": ["a learned potential's quench at 7 K/ps in LAMMPS, 4 melts to a run, 4 runs (397 to 402 atoms): 2,911 to 4,230 s each on 4 vCPUs (AMD EPYC, Intel Xeon).", "a learned potential's quench of 6 small cells in LAMMPS (79 atoms): 269 s on 4 vCPUs (AMD EPYC).", "r²SCAN relaxation, 6 runs (79 to 81 atoms): 29 to 46 s each on 16 vCPUs (AMD EPYC, Intel Xeon).", "r²SCAN single point, 6 runs (79 to 81 atoms): 5 to 9 s each on 16 vCPUs (AMD EPYC, Intel Xeon).", "HSE06 single point, 6 runs (79 to 81 atoms): 12 to 59 s each on 16 vCPUs (AMD EPYC, Intel Xeon)."]}